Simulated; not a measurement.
{"formula": "RaTiTeO6", "space_group": "P-31c", "property": "band gap", "method": {"name": "HSE06, without phonons or spin–orbit coupling, but for the values that name the coupling", "program": "dft"}, "notes": ["The change that spin–orbit coupling makes to the gap is from HSE06 made self-consistent with it.", "The remaining notes are on the crystal's structure and ground state.", "Nearly all the compounds of Ra from which the hull is built are copies of like elements' compounds, so a missing competing phase is likelier than usual."], "values": {"band_gap_eV": 4.06, "gap_type": "direct", "valence_top_at": "Γ", "conduction_bottom_at": "Γ", "least_direct_gap_eV": 4.06, "band_gap_with_spin_orbit_eV": 3.99, "least_direct_gap_with_spin_orbit_eV": 3.99}, "structure": {"cell": {"a": 5.249, "c": 11.852}, "sites": [["Ra", "2b", 0, 0, 0], ["Ti", "2c", "1/3", "2/3", 0.25], ["Te", "2d", "2/3", "1/3", 0.25], ["O", "12i", 0.0057, 0.3975, 0.6572]], "relaxed_in": "r²SCAN", "starting_structure": "a guess, made by putting other elements into another crystal's structure, with its cell estimated from like compounds, by learned potentials and a fit to DFT's volumes"}, "ground_state": {"method": "r²SCAN", "program": "dft", "energy_above_hull_meV_per_atom": 0, "band_gap_eV": 2.87, "band_gap_with_spin_orbit_eV": 2.82, "magnetic_order": "none"}, "notes_on_the_results": {"on_the_method": {"known_error": "In our tests on 35 oxides of early transition metals to which it gave over 4 eV, HSE06's gap was always wider than the measured one, mostly an edge of absorption, by 1.0 eV on average."}}, "run_times": {"this_property": ["HSE06 single point with band energies (18 atoms, 48 k-points, bands at 2 k-points): 35 s on 32 vCPUs (Intel Xeon).", "HSE06 single point (18 atoms, 32 k-points): 22 s on 16 vCPUs (Intel Xeon).", "HSE06+SOC single point (18 atoms, 32 k-points): 3.5 min on 32 vCPUs (AMD EPYC).", "Together these used 2.3 vCPU-hours."]}}